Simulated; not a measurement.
{"material": "amorphous Al₅₃Sr₃₀Si₁₇ oxide", "family": "silicate, aluminate and oxynitride glasses", "design": {"Al": 53, "Mg": 0, "Sr": 30, "La": 0, "Y": 0, "Sc": 0, "Ta": 0, "Ti": 0, "nitrogen": 0}, "nominal_atomic_percent": {"Al": 21.77, "Sr": 12.32, "Si": 6.98, "O": 58.93}, "method": "One small cell of this glass, which a learned potential quenched from the melt. r²SCAN in the DFT code relaxed the atoms without spin, in a cell whose volume the potential had set, and HSE06 was run on the result. A gap lies between a cell's highest filled and lowest empty levels at Γ, so tail and defect states count. The formation energy is from the elements' crystals and O₂ and N₂ molecules, with no correction. The quench is many orders of magnitude faster than any real melt's, and the glass has no hydrogen or pores, so a deposited film may be denser or lighter. This composition may crystallise or unmix when it is really melted.", "check_against_measurements": "None of these values has been checked against measurements.", "atoms_in_the_cell": {"Al": 18, "O": 49, "Si": 6, "Sr": 10}, "shows_crystalline_order": false, "formation_energy_ev_per_atom": -3.178, "r2scan_gap_ev": 4.081, "hse06_gap_ev": 5.12, "relaxation": {"converged": true, "steps": 6, "energy_change_ev": -0.061, "largest_force_left_ev_per_angstrom": 0.031}, "structure_from_the_learned_potential": {"cubic_cell_side_angstrom": 10.54, "positions_angstrom": {"Al": [[9.048, 5.227, 9.763], [8.009, 4.472, 6.585], [10.398, 3.641, 1.341], [0.416, 7.853, 9.247], [9.301, 10.336, 8.795], [1.809, 6.315, 4.652], [0.98, 10.088, 0.798], [2.311, 9.408, 5.279], [8.326, 2.266, 3.474], [10.439, 4.134, 4.396], [3.958, 0.167, 10.148], [4.747, 3.919, 0.35], [5.839, 2.648, 5.377], [5.07, 10.52, 4.225], [5.99, 1.233, 1.689], [6.92, 9.27, 0.18], [7.766, 9.732, 3.036], [2.864, 3.719, 5.612]], "O": [[2.717, 10.377, 0.886], [4.03, 3.743, 9.225], [10.424, 6.194, 9.311], [9.406, 1.207, 4.358], [9.289, 9.198, 3.928], [2.975, 2.671, 7.064], [4.868, 1.249, 8.747], [5.508, 10.341, 0.647], [3.966, 9.273, 9.206], [2.618, 1.492, 9.476], [6.556, 3.432, 6.805], [8.137, 4.832, 8.336], [9.462, 3.863, 5.817], [8.215, 6.176, 0.51], [1.967, 7.684, 8.417], [4.497, 7.663, 7.292], [0.128, 5.858, 4.234], [9.907, 8.805, 8.205], [2.976, 6.326, 0.489], [4.419, 3.588, 4.883], [9.615, 3.421, 2.927], [0.922, 5.021, 1.608], [7.475, 6.033, 5.94], [4.855, 1.178, 2.966], [5.856, 5.188, 10.446], [6.363, 9.38, 3.955], [2.418, 5.359, 6.011], [7.004, 3.149, 4.127], [7.614, 0.962, 2.429], [9.217, 3.72, 0.103], [7.679, 10.158, 9.459], [1.449, 7.925, 5.131], [5.512, 0.943, 5.633], [2.879, 9.718, 6.892], [1.444, 3.226, 4.63], [6.254, 7.725, 10.191], [0.514, 8.498, 0.339], [0.403, 0.02, 2.394], [2.798, 6.16, 3.153], [3.493, 4.018, 1.604], [5.801, 2.569, 0.63], [1.018, 2.382, 0.875], [8.946, 1.086, 7.739], [0.197, 0.49, 9.902], [7.947, 8.913, 1.531], [3.542, 9.663, 4.078], [1.013, 0.036, 4.948], [0.723, 3.041, 8.765], [5.999, 6.657, 2.1]], "Si": [[1.037, 1.949, 9.857], [10.322, 10.492, 3.896], [2.533, 5.375, 1.695], [6.603, 6.446, 0.634], [3.278, 8.519, 7.934], [3.685, 2.331, 8.471]], "Sr": [[9.577, 7.505, 5.972], [5.913, 9.948, 7.437], [5.843, 5.898, 8.075], [5.852, 5.476, 4.141], [3.987, 8.24, 1.807], [2.012, 5.225, 8.633], [7.421, 2.466, 9.111], [9.853, 7.227, 2.012], [2.541, 1.697, 2.835], [0.239, 1.895, 6.562]]}}, "structure_relaxed_by_dft": {"cubic_cell_side_angstrom": 10.54, "positions_angstrom": {"Al": [[9.044, 5.225, 9.757], [8.03, 4.469, 6.571], [10.401, 3.653, 1.346], [0.411, 7.864, 9.262], [9.287, 10.341, 8.791], [1.825, 6.293, 4.667], [0.983, 10.109, 0.806], [2.309, 9.397, 5.291], [8.332, 2.261, 3.451], [10.455, 4.121, 4.407], [3.951, 0.176, 10.157], [4.739, 3.931, 0.335], [5.853, 2.63, 5.387], [5.063, 10.525, 4.223], [5.963, 1.246, 1.689], [6.916, 9.275, 0.174], [7.758, 9.746, 3.01], [2.881, 3.711, 5.617]], "O": [[2.722, 10.398, 0.911], [4.009, 3.753, 9.217], [10.426, 6.2, 9.337], [9.396, 1.199, 4.351], [9.279, 9.2, 3.904], [2.993, 2.656, 7.066], [4.871, 1.258, 8.755], [5.504, 10.347, 0.654], [3.944, 9.276, 9.221], [2.621, 1.493, 9.491], [6.568, 3.436, 6.805], [8.144, 4.828, 8.327], [9.487, 3.839, 5.83], [8.205, 6.181, 0.494], [1.953, 7.681, 8.419], [4.478, 7.655, 7.32], [0.137, 5.848, 4.259], [9.896, 8.81, 8.211], [2.966, 6.366, 0.506], [4.437, 3.581, 4.896], [9.622, 3.428, 2.934], [0.931, 5.026, 1.622], [7.504, 6.023, 5.909], [4.85, 1.202, 2.981], [5.856, 5.189, 10.413], [6.346, 9.396, 3.91], [2.445, 5.346, 6.035], [7.02, 3.135, 4.137], [7.603, 0.973, 2.397], [9.227, 3.722, 0.098], [7.661, 10.169, 9.447], [1.472, 7.9, 5.156], [5.523, 0.924, 5.644], [2.88, 9.709, 6.908], [1.467, 3.223, 4.62], [6.249, 7.732, 10.188], [0.509, 8.513, 0.357], [0.415, 0.029, 2.406], [2.805, 6.144, 3.166], [3.486, 4.036, 1.588], [5.771, 2.568, 0.619], [1.024, 2.4, 0.874], [8.961, 1.101, 7.742], [0.199, 0.498, 9.911], [7.96, 8.914, 1.515], [3.539, 9.666, 4.1], [0.976, 10.532, 4.979], [0.714, 3.031, 8.752], [6.004, 6.638, 2.085]], "Si": [[1.03, 1.957, 9.853], [10.32, 10.49, 3.896], [2.537, 5.394, 1.696], [6.595, 6.443, 0.612], [3.265, 8.516, 7.952], [3.681, 2.33, 8.479]], "Sr": [[9.601, 7.517, 5.957], [5.867, 9.943, 7.461], [5.807, 5.834, 8.017], [5.865, 5.459, 4.114], [4.006, 8.24, 1.797], [1.991, 5.227, 8.642], [7.432, 2.458, 9.098], [9.835, 7.224, 2.006], [2.561, 1.75, 2.802], [0.249, 1.868, 6.568]]}}, "run_times": ["a learned potential's quench at 7 K/ps in LAMMPS, 4 melts to a run, 4 runs (397 to 404 atoms): 3,441 to 3,460 s each on 4 vCPUs (AMD EPYC).", "a learned potential's quench of 6 small cells in LAMMPS (83 atoms): 175 s on 4 vCPUs (AMD EPYC).", "r²SCAN relaxation, 6 runs (80 to 83 atoms): 26 to 61 s each on 16 vCPUs (AMD EPYC, Intel Xeon).", "r²SCAN single point, 6 runs (80 to 83 atoms): 9 to 11 s each on 16 vCPUs (AMD EPYC).", "HSE06 single point, 6 runs (80 to 83 atoms): 20 to 25 s each on 16 vCPUs (AMD EPYC)."]}